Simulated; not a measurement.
{"property": "how strain changes a point defect's energies", "host": "rhombohedral LaAlO3", "formula": "LaAlO3", "defect": "Bi on a site of Al", "symbol": "Bi_Al", "method": "Plane-wave PAW DFT, in a supercell of 160 sites with one k-point away from Γ, Gaussian smearing of 0.01 eV and no symmetry, at 0 K and without vibrations, dispersion or spin–orbit coupling. Each charge starts from its own lowest site, structure and spin, which a search of many sites, rebonded shapes and random moves had found in r²SCAN and HSE06, without strain. HSE06 relaxed the atoms to 0.005 eV/Å without strain, and to 0.01 at each strain of the series. DD-r²SCAN and r²SCAN each moved the atoms again, without strain. Each method has its own lattice and elastic constants, and its cutoff's middle is 510 eV in HSE06, 570 eV in DD-r²SCAN and 570 eV in r²SCAN. DD-r²SCAN is a dielectric-dependent global hybrid on r²SCAN, whose 22.6% of exact exchange is the inverse of r²SCAN's optical permittivity. Each relaxed cell was searched for lower electronic states. A strained one starts from the unstrained structure and magnetic order, so another form may come lower under strain. Dipoles come from the stress less the perfect supercell's, averaged over the defect's own symmetry. Charged formation energies have Kumagai and Oba's correction, with r²SCAN's static permittivity and its slope in the strain. Their dipoles take the band edge's own slope, in place of the program's estimated offset.", "known_error": "Against measurements, and as a share of their mean size, HSE06 missed the volumes of 12 dopants in Si, Ge, GaAs and diamond by 20% on average, the pressure shifts of 16 levels in Si, Ge, GaAs and InP by 19%, and the traceless dipoles of 6 defects in Si and diamond by 26%, with every clear sign right. Most of those levels' shifts are largely the band's own. No other host was checked, and so no oxide or nitride.", "definitions": "Strain and stress are positive in tension. The conventional cell's a lies along x and its b in the plane of x and y, and tensors are listed as xx, yy, zz, yz, xz and xy. The elastic dipole is minus the formation energy's slope in the strain, with the atoms' chemical potentials fixed. The relaxation volume is that energy's slope in the pressure, where 1 Å³ is 6.24 meV/GPa. It's the crystal's change of volume at a fixed number of sites. An atom's listed neighbours are only its nearest, and may leave out bonds that are over about a tenth longer. A charged defect's values depend on where its electrons go, and have the Fermi level tied to the valence band's top unless they name the conduction band. Where a strain splits either edge, dipoles and slopes take its mean, while the series takes the highest valence state and the lowest conduction one. Under biaxial strain the crystal is a film on the named plane with a free face, and under uniaxial stress a bar along the named direction with free sides, both by linear elasticity. The values hold only for the printed form and its copies under the host's symmetry. Any form on an unlike site or along an unlike bond wasn't strained, though it can lie close in energy and have slopes of the other sign.", "notes": ["This host's stress is far from linear in a strain of 1%, so its elastic constants, and the volumes and slopes that rest on them, are rough.", "At a biaxial strain of -2% in HSE06, the charge +2 may have changed its form, as an atom moved 0.26 Å and its energy is 46 meV lower than the stresses account for.", "At a biaxial strain of -2% in HSE06, the charge 0 may have changed its form, as an atom moved 0.66 Å and its energy is 312 meV lower than the stresses account for.", "At a uniaxial strain of +1% in HSE06, the charge 0 may have changed its form, as its energy is 17 meV higher than the stresses account for."], "host_crystal": {"space_group": "R-3c", "a_b_c_Å": {"HSE06": [5.359, 5.359, 13.07], "DD-r²SCAN": [5.341, 5.341, 13.046], "r²SCAN": [5.369, 5.369, 13.111]}, "volume_per_atom_Å3": {"HSE06": 10.83, "DD-r²SCAN": 10.74, "r²SCAN": 10.91}, "bulk_modulus_GPa": {"HSE06": 200, "DD-r²SCAN": 211, "r²SCAN": 200}, "elastic_constants_in_HSE06_GPa": {"C11": 333, "C12": 166, "C13": 95, "C14": 47, "C24": -47, "C33": 425, "C44": 115, "C56": 47, "C66": 83}, "band_gap_eV": {"HSE06": 5.46, "DD-r²SCAN": 6.22, "r²SCAN": 4.39}, "gap_under_pressure_meV_per_GPa": {"HSE06": -9.1, "DD-r²SCAN": -8.3, "r²SCAN": -5.9}, "dipole_to_add_per_unit_charge_for_the_conduction_band_in_HSE06_eV": [-3.9, -3.9, 2.6, 0.0, 0.0, 0.0]}, "states": [{"charge": 2, "net_spin_μB": 0, "structure_in_HSE06": {"point_group_within_0.1_Å": "-3", "in_words": "One Bi has 6 O at 2.01 Å, and lies on a site of Al, which in the perfect crystal has 6 neighbours at a mean 1.90 Å.", "nearest_atoms_Å": ["Bi 0.00 0.00 0.00", "O -0.33 1.62 1.15", "O 0.33 -1.62 -1.15", "O -1.24 -1.09 1.15", "O 1.24 1.09 -1.15", "O 1.57 -0.53 1.14", "O -1.57 0.53 -1.14"]}, "Bader_charges_and_volumes_in_HSE06": "Bi +2.77 e and 10.3 Å³; the perfect host's Al +2.59 e and 3.1 Å³; the perfect host's La +2.19 e and 16.3 Å³; the perfect host's O -1.59 e and 11.6 Å³", "elastic_dipole_eV": {"HSE06": [25.4, 25.4, 22.1, 0.0, 0.0, 0.0], "DD-r²SCAN": [26.2, 26.2, 22.7, 0.0, 0.0, 0.0], "r²SCAN": [26.3, 26.3, 22.8, 0.0, 0.0, 0.0]}, "relaxation_volume_Å3": {"HSE06": 19.5, "DD-r²SCAN": 19.0, "r²SCAN": 20.1}, "relaxation_volume_with_the_Fermi_level_at_the_conduction_band_Å3": {"HSE06": 16.6, "DD-r²SCAN": 16.4, "r²SCAN": 18.2}, "slopes_of_the_formation_energy": {"meV_per_%_of_biaxial_strain": {"(0 0 1)": {"HSE06": -409, "DD-r²SCAN": -424, "r²SCAN": -425}}, "meV_per_%_of_strain_under_uniaxial_stress": {"[1 0 0]": {"HSE06": -90, "DD-r²SCAN": -100, "r²SCAN": -95}}}}, {"charge": 0, "net_spin_μB": 0, "structure_in_HSE06": {"point_group_within_0.1_Å": "3", "in_words": "One Bi has 6 O at 2.17 to 2.19 Å, and lies 0.19 Å from a site of Al, which in the perfect crystal has 6 neighbours at a mean 1.90 Å. The host's other largest moves are O by 0.53 Å, O by 0.53 Å and O by 0.53 Å.", "nearest_atoms_Å": ["Bi 0.00 0.00 0.00", "O -0.33 -1.63 -1.40", "O -1.24 1.10 -1.41", "O 1.57 0.53 -1.41", "O 1.49 -1.40 0.80", "O 0.47 1.99 0.80", "O -1.95 -0.59 0.80"]}, "Bader_charges_and_volumes_in_HSE06": "Bi +1.95 e and 14.0 Å³", "elastic_dipole_eV": {"HSE06": [44.3, 44.3, 27.1, 0.0, 0.0, 0.0], "DD-r²SCAN": [46.8, 46.8, 27.1, 0.0, 0.0, 0.0], "r²SCAN": [44.7, 44.7, 27.8, 0.0, 0.0, 0.0]}, "relaxation_volume_Å3": {"HSE06": 31.1, "DD-r²SCAN": 30.8, "r²SCAN": 31.5}, "slopes_of_the_formation_energy": {"meV_per_%_of_biaxial_strain": {"(0 0 1)": {"HSE06": -764, "DD-r²SCAN": -818, "r²SCAN": -771}}, "meV_per_%_of_strain_under_uniaxial_stress": {"[1 0 0]": {"HSE06": -168, "DD-r²SCAN": -192, "r²SCAN": -173}}}}], "levels": [{"transition": "(+2/0)", "above_the_valence_band_eV": {"HSE06": 2.98, "DD-r²SCAN": 3.6, "r²SCAN": 2.21}, "growth_of_its_distance_from_the_valence_band_meV_per_GPa": {"HSE06": 36, "DD-r²SCAN": 37, "r²SCAN": 35}, "growth_of_its_distance_from_the_conduction_band_meV_per_GPa": {"HSE06": -45, "DD-r²SCAN": -45, "r²SCAN": -41}}], "agreement_of_the_methods": "Each of the defect's volumes and slopes has 3 methods. Of the 9 that aren't close to zero, they agree on every sign, and their range is a median 7% of the largest size. They agree on the order of the charges' volumes.", "series_in_HSE06": {"hydrostatic_pressure": {"volume_change_%": [-1.5, 0.0, 1.5], "pressure_GPa": [3.1, 0.0, -2.89], "band_gap_eV": [5.426, 5.456, 5.486], "charge_+2": {"change_in_formation_energy_meV": [373, 0, -358], "the_same_at_the_conduction_band_meV": [313, 0, -298], "mean_distance_from_Bi_to_its_6_nearest_O_Å": [2.001, 2.01, 2.02]}, "charge_0": {"change_in_formation_energy_meV": [588, 0, -576], "mean_distance_from_Bi_to_its_6_nearest_O_Å": [2.171, 2.183, 2.195]}, "(+2/0)_above_the_valence_band_eV": [3.084, 2.976, 2.867]}, "biaxial_strain_on_(0 0 1)": {"strain_%": [-2.0, -1.0, 0.0, 1.0, 2.0], "stress_GPa": [-9.81, -4.72, 0.0, 4.4, 8.5], "volume_change_per_unit_strain": 1.55, "band_gap_eV": [5.244, 5.36, 5.456, 5.516, 5.526], "rise_of_the_valence_top_beyond_its_mean_slope_meV": [13, 3, 0, 23, 87], "charge_+2": {"change_in_formation_energy_meV": [803, 427, 0, -349, -598], "the_same_at_the_conduction_band_meV": [379, 234, 0, -230, -459], "mean_distance_from_Bi_to_its_6_nearest_O_Å": [1.993, 1.999, 2.01, 2.022, 2.033]}, "charge_0": {"change_in_formation_energy_meV": [1113, 784, 0, -745, -1454], "mean_distance_from_Bi_to_its_6_nearest_O_Å": [2.157, 2.169, 2.183, 2.198, 2.212]}, "(+2/0)_above_the_valence_band_eV": [3.131, 3.155, 2.976, 2.779, 2.548]}, "uniaxial_stress_along_[1 0 0]": {"strain_%": [-1.0, 0.0, 1.0], "stress_GPa": [-2.82, 0.0, 3.0], "volume_change_per_unit_strain": 0.34, "band_gap_eV": [4.99, 5.456, 5.163], "rise_of_the_valence_top_beyond_its_mean_slope_meV": [78, 0, 32], "charge_+2": {"change_in_formation_energy_meV": [246, 0, -29], "the_same_at_the_conduction_band_meV": [-687, 0, -615], "mean_distance_from_Bi_to_its_6_nearest_O_Å": [2.008, 2.01, 2.013]}, "charge_0": {"change_in_formation_energy_meV": [205, 0, -138], "mean_distance_from_Bi_to_its_6_nearest_O_Å": [2.179, 2.183, 2.186]}, "(+2/0)_above_the_valence_band_eV": [2.956, 2.976, 2.922]}}, "run_times": ["HSE06 relaxation and search for lower states of the perfect supercell, in the DFT code (160 atoms): 37 s on one H200.", "HSE06 relaxation and search for lower states, in the DFT code, 4 runs (160 atoms): 31 to 37 s each on one H100.", "HSE06 relaxations and searches for lower states under strain of the perfect supercell, in the DFT code, 3 runs (160 atoms): 58 to 96 s each on one H200.", "HSE06 relaxations and searches for lower states under strain, in the DFT code, 2 runs (160 atoms): 183 to 208 s each on one H100.", "DD-r²SCAN relaxation and search for lower states of the perfect supercell, in the DFT code (160 atoms): 49 s on one H200.", "DD-r²SCAN relaxation and search for lower states, in the DFT code, 2 runs (160 atoms): 42 to 43 s each on one H100.", "r²SCAN relaxation and search for lower states of the perfect supercell, in the DFT code (160 atoms): 339 s on 8 vCPUs (AMD EPYC).", "r²SCAN relaxation and search for lower states, in the DFT code, 2 runs (160 atoms): 306 to 340 s each on 8 vCPUs (AMD EPYC 9755)."]}